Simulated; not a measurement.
{"property": "how strain changes a point defect's energies", "host": "polar Hf0.5Zr0.5O2 with its cations ordered", "formula": "HfZrO4", "defect": "Al on a site of Hf paired with F on a site of O", "symbol": "Al_Hf–F_O", "method": "Plane-wave PAW DFT, in a supercell of 144 sites with one k-point away from Γ, Gaussian smearing of 0.01 eV and no symmetry, at 0 K and without vibrations, dispersion or spin–orbit coupling. Each charge starts from its own lowest site, structure and spin, which a search of many sites, rebonded shapes and random moves had found in r²SCAN and HSE06, without strain and with an older build. HSE06 relaxed the atoms to 0.005 eV/Å without strain, and to 0.01 at each strain of the series. DD-r²SCAN and r²SCAN each moved the atoms again, without strain. Each method has its own lattice and elastic constants, and its cutoff's middle is 510 eV in HSE06, 570 eV in DD-r²SCAN and 570 eV in r²SCAN. DD-r²SCAN is a dielectric-dependent global hybrid on r²SCAN, whose 20.5% of exact exchange is the inverse of r²SCAN's optical permittivity. Each relaxed cell was searched for lower electronic states, with an open shell's net spin held. A strained one starts from the unstrained structure and magnetic order, so another form may come lower under strain. Dipoles come from the stress less the perfect supercell's, averaged over the defect's own symmetry. Charged formation energies have Kumagai and Oba's correction, with r²SCAN's static permittivity and its slope in the strain. Their dipoles take the band edge's own slope, in place of the program's estimated offset.", "known_error": "Against measurements, and as a share of their mean size, HSE06 missed the volumes of 12 dopants in Si, Ge, GaAs and diamond by 20% on average, the pressure shifts of 16 levels in Si, Ge, GaAs and InP by 19%, and the traceless dipoles of 6 defects in Si and diamond by 26%, with every clear sign right. Most of those levels' shifts are largely the band's own. No other host was checked, and so no oxide or nitride.", "definitions": "Strain and stress are positive in tension. The conventional cell's a lies along x and its b in the plane of x and y, and tensors are listed as xx, yy, zz, yz, xz and xy. The elastic dipole is minus the formation energy's slope in the strain, with the atoms' chemical potentials fixed. The relaxation volume is that energy's slope in the pressure, where 1 Å³ is 6.24 meV/GPa. It's the crystal's change of volume at a fixed number of sites. An atom's listed neighbours are only its nearest, and may leave out bonds that are over about a tenth longer. A charged defect's values depend on where its electrons go, and have the Fermi level tied to the valence band's top unless they name the conduction band. Where a strain splits either edge, dipoles and slopes take its mean, while the series takes the highest valence state and the lowest conduction one. Under biaxial strain the crystal is a film on the named plane with a free face, and under uniaxial stress a bar along the named direction with free sides, both by linear elasticity. The values hold only for the printed form and its copies under the host's symmetry. Any form on an unlike site or along an unlike bond wasn't strained, though it can lie close in energy and have slopes of the other sign.", "notes": ["By the search it can also take the charge +1, at which it wasn't strained.", "All the methods share a supercell and k-point that needn't have the host's symmetry. Where an unpaired electron has nearly equal orbitals to choose from, that can pick one or turn the dipole."], "host_crystal": {"space_group": "Pc", "a_b_c_Å": {"HSE06": [5.256, 5.046, 5.072], "DD-r²SCAN": [5.242, 5.034, 5.059], "r²SCAN": [5.265, 5.051, 5.078]}, "β_in_HSE06_degrees": 90.2, "volume_per_atom_Å3": {"HSE06": 11.21, "DD-r²SCAN": 11.13, "r²SCAN": 11.25}, "bulk_modulus_GPa": {"HSE06": 215, "DD-r²SCAN": 227, "r²SCAN": 214}, "elastic_constants_in_HSE06_GPa": {"C11": 370, "C12": 141, "C13": 105, "C22": 415, "C23": 132, "C25": 3, "C33": 406, "C35": 3, "C44": 95, "C46": -2, "C55": 88, "C66": 130}, "band_gap_eV": {"HSE06": 5.63, "DD-r²SCAN": 6.36, "r²SCAN": 4.47}, "gap_under_pressure_meV_per_GPa": {"HSE06": 10.9, "DD-r²SCAN": 13.5, "r²SCAN": 13.0}, "dipole_to_add_per_unit_charge_for_the_conduction_band_in_HSE06_eV": [-0.3, 3.6, 4.3, 0.0, 0.6, 0.0]}, "states": [{"charge": 0, "net_spin_μB": 0, "structure_in_HSE06": {"point_group_within_0.1_Å": "1", "in_words": "One Al has 5 O at 1.89 to 1.99 Å and 1 F at 1.99 Å, and lies 0.37 Å from a site of Hf, which in the perfect crystal has 7 neighbours at a mean 2.15 Å. One F has 1 Al at 1.99 Å, 1 Hf at 2.40 Å and 1 Zr at 2.44 Å, and lies 0.31 Å from a site of O, which in the perfect crystal has 3 neighbours at a mean 2.11 Å.", "nearest_atoms_Å": ["F -0.54 0.71 -0.42", "Al 0.54 -0.71 0.44", "O 0.80 0.32 2.01", "O 1.96 0.31 -0.43", "O 1.57 -1.98 1.49", "O -0.96 -1.64 1.30", "O 1.20 -1.96 -0.96", "Hf -2.44 2.01 0.26", "Zr -0.02 2.04 -2.41"]}, "Bader_charges_and_volumes_in_HSE06": "Al +2.60 e and 3.5 Å³; F -0.88 e and 12.5 Å³; the perfect host's Hf +2.78 e and 9.7 Å³; the perfect host's O -1.38 e and 11.9 Å³; the perfect host's Zr +2.74 e and 9.8 Å³", "elastic_dipole_eV": {"HSE06": [0.8, -5.7, -2.5, 1.8, 3.3, -0.2], "DD-r²SCAN": [-0.1, -6.2, -2.8, 1.9, 3.5, -0.1], "r²SCAN": [0.5, -5.4, -2.4, 1.7, 3.3, 0.0]}, "relaxation_volume_Å3": {"HSE06": -1.6, "DD-r²SCAN": -2.0, "r²SCAN": -1.7}, "slopes_of_the_formation_energy": {"meV_per_%_of_biaxial_strain": {"(0 0 1)": {"HSE06": 35, "DD-r²SCAN": 46, "r²SCAN": 35}}, "meV_per_%_of_strain_under_uniaxial_stress": {"[1 0 0]": {"HSE06": -29, "DD-r²SCAN": -23, "r²SCAN": -26}}}}, {"charge": -1, "net_spin_μB": 1, "structure_in_HSE06": {"point_group_within_0.04_Å": "1", "in_words": "One Al has 5 O at 1.89 to 2.00 Å and 1 F at 1.93 Å, and lies 0.37 Å from a site of Hf, which in the perfect crystal has 7 neighbours at a mean 2.15 Å. One F has 1 Al at 1.93 Å and 1 Hf at 2.39 Å, and lies 0.38 Å from a site of O, which in the perfect crystal has 3 neighbours at a mean 2.11 Å. The largest moments, in μB, are 0.50 on Zr.", "nearest_atoms_Å": ["F -0.55 0.68 -0.41", "Al 0.55 -0.68 0.42", "O 0.81 0.34 2.00", "O 1.59 -1.96 1.46", "O 1.97 0.34 -0.45", "O -0.95 -1.61 1.29", "O 1.21 -1.93 -0.99", "Hf -2.41 2.03 0.24", "Zr -0.03 2.07 -2.48"]}, "Bader_charges_and_volumes_in_HSE06": "Al +2.60 e and 3.4 Å³; F -0.89 e and 12.6 Å³", "elastic_dipole_eV": {"HSE06": [1.2, 1.1, 2.0, 2.7, 2.1, -0.1], "DD-r²SCAN": [1.0, 1.5, 2.1, 2.9, 2.2, 0.2], "r²SCAN": [0.7, 0.9, 2.2, 2.6, 2.3, 0.0]}, "relaxation_volume_Å3": {"HSE06": 1.0, "DD-r²SCAN": 1.1, "r²SCAN": 0.9}, "relaxation_volume_with_the_Fermi_level_at_the_conduction_band_Å3": {"HSE06": -0.7, "DD-r²SCAN": -1.1, "r²SCAN": -1.1}, "slopes_of_the_formation_energy": {"meV_per_%_of_biaxial_strain": {"(0 0 1)": {"HSE06": -11, "DD-r²SCAN": -13, "r²SCAN": -2}}, "meV_per_%_of_strain_under_uniaxial_stress": {"[1 0 0]": {"HSE06": -5, "DD-r²SCAN": -2, "r²SCAN": -1}}}}, {"charge": -2, "net_spin_μB": 0, "structure_in_HSE06": {"point_group_within_0.1_Å": "1", "in_words": "One Al has 5 O at 1.89 to 2.02 Å and 1 F at 1.90 Å, and lies 0.37 Å from a site of Hf, which in the perfect crystal has 7 neighbours at a mean 2.15 Å. One F has 1 Al at 1.90 Å and 1 Hf at 2.38 Å, and lies 0.40 Å from a site of O, which in the perfect crystal has 3 neighbours at a mean 2.11 Å. The host's other largest moves are O by 0.56 Å and O by 0.30 Å.", "nearest_atoms_Å": ["F -0.54 0.67 -0.39", "Al 0.55 -0.67 0.41", "O 0.81 0.34 1.98", "O 1.58 -1.95 1.42", "O 1.99 0.32 -0.45", "O -0.96 -1.61 1.27", "O 1.20 -1.93 -1.02", "Hf -2.40 2.03 0.22", "O -1.49 -1.85 -1.25", "O -0.83 0.71 -6.05"]}, "Bader_charges_and_volumes_in_HSE06": "Al +2.60 e and 3.4 Å³; F -0.89 e and 12.6 Å³", "elastic_dipole_eV": {"HSE06": [1.0, 4.1, 9.5, -1.2, 0.9, -0.6], "DD-r²SCAN": [0.5, 4.3, 9.8, -1.4, 0.7, -0.3], "r²SCAN": [0.7, 4.8, 9.4, -0.4, 0.8, -0.5]}, "relaxation_volume_Å3": {"HSE06": 3.5, "DD-r²SCAN": 3.4, "r²SCAN": 3.7}, "relaxation_volume_with_the_Fermi_level_at_the_conduction_band_Å3": {"HSE06": 0.0, "DD-r²SCAN": -0.9, "r²SCAN": -0.5}, "slopes_of_the_formation_energy": {"meV_per_%_of_biaxial_strain": {"(0 0 1)": {"HSE06": 4, "DD-r²SCAN": 11, "r²SCAN": 1}}, "meV_per_%_of_strain_under_uniaxial_stress": {"[1 0 0]": {"HSE06": 17, "DD-r²SCAN": 26, "r²SCAN": 24}}}}], "levels": [{"transition": "(0/-1)", "notes": ["In r²SCAN it lies outside the gap."], "above_the_valence_band_eV": {"HSE06": 5.43, "DD-r²SCAN": 5.85, "r²SCAN": 4.57}, "growth_of_its_distance_from_the_valence_band_meV_per_GPa": {"HSE06": 17, "DD-r²SCAN": 19, "r²SCAN": 17}, "growth_of_its_distance_from_the_conduction_band_meV_per_GPa": {"HSE06": -6, "DD-r²SCAN": -6, "r²SCAN": -4}}, {"transition": "(-1/-2)", "notes": ["In r²SCAN it lies outside the gap."], "above_the_valence_band_eV": {"HSE06": 5.47, "DD-r²SCAN": 5.97, "r²SCAN": 4.65}, "growth_of_its_distance_from_the_valence_band_meV_per_GPa": {"HSE06": 16, "DD-r²SCAN": 15, "r²SCAN": 17}, "growth_of_its_distance_from_the_conduction_band_meV_per_GPa": {"HSE06": -5, "DD-r²SCAN": -1, "r²SCAN": -4}}], "agreement_of_the_methods": "Each of the defect's volumes and slopes has 3 methods. Of the 14 that aren't close to zero, they differ on the sign of 1 (the volume of the charge -2 at the conduction band), and their range is a median 28% of the largest size. They agree on the order of the charges' volumes.", "series_in_HSE06": {"hydrostatic_pressure": {"volume_change_%": [-1.5, 0.0, 1.5], "pressure_GPa": [3.38, 0.0, -3.06], "band_gap_eV": [5.668, 5.627, 5.598], "charge_0": {"change_in_formation_energy_meV": [-42, 0, 23], "mean_distance_from_Al_to_its_5_nearest_O_Å": [1.943, 1.947, 1.95], "mean_distance_from_F_to_its_1_nearest_Al_Å": [1.983, 1.99, 1.998]}, "charge_-1": {"change_in_formation_energy_meV": [14, 0, -23], "mean_distance_from_Al_to_its_5_nearest_O_Å": [1.946, 1.952, 1.956], "mean_distance_from_F_to_its_1_nearest_Al_Å": [1.932, 1.929, 1.928]}, "charge_-2": {"change_in_formation_energy_meV": [60, 0, -70], "mean_distance_from_Al_to_its_5_nearest_O_Å": [1.947, 1.953, 1.958], "mean_distance_from_F_to_its_1_nearest_Al_Å": [1.903, 1.9, 1.897]}, "(0/-1)_above_the_valence_band_eV": [5.484, 5.428, 5.382], "(-1/-2)_above_the_valence_band_eV": [5.512, 5.467, 5.419]}, "biaxial_strain_on_(0 0 1)": {"strain_%": [-2.0, -1.0, 0.0, 1.0, 2.0], "stress_GPa": [-10.21, -4.89, 0.0, 4.36, 8.01], "volume_change_per_unit_strain": 1.42, "band_gap_eV": [5.648, 5.638, 5.627, 5.625, 5.643], "rise_of_the_valence_top_beyond_its_mean_slope_meV": [0, -1, 0, -4, -19], "charge_0": {"change_in_formation_energy_meV": [-146, -54, 0, 14, -16], "mean_distance_from_Al_to_its_5_nearest_O_Å": [1.946, 1.946, 1.947, 1.946, 1.945], "mean_distance_from_F_to_its_1_nearest_Al_Å": [1.944, 1.967, 1.99, 2.014, 2.039]}, "charge_-1": {"change_in_formation_energy_meV": [-64, -11, 0, -26, -84], "mean_distance_from_Al_to_its_5_nearest_O_Å": [1.948, 1.949, 1.952, 1.954, 1.956], "mean_distance_from_F_to_its_1_nearest_Al_Å": [1.907, 1.922, 1.929, 1.932, 1.923]}, "charge_-2": {"change_in_formation_energy_meV": [-166, -46, 0, -15, -76], "mean_distance_from_Al_to_its_5_nearest_O_Å": [1.951, 1.95, 1.953, 1.955, 1.957], "mean_distance_from_F_to_its_1_nearest_Al_Å": [1.889, 1.899, 1.9, 1.898, 1.89]}, "(0/-1)_above_the_valence_band_eV": [5.509, 5.471, 5.428, 5.388, 5.36], "(-1/-2)_above_the_valence_band_eV": [5.365, 5.431, 5.467, 5.478, 5.475], "notes": ["At -2% and -1%, the two levels of the charge -1 are in reverse order, so it isn't stable at any Fermi level there."]}, "uniaxial_stress_along_[1 0 0]": {"strain_%": [-1.0, 0.0, 1.0], "stress_GPa": [-3.24, 0.0, 2.98], "volume_change_per_unit_strain": 0.55, "band_gap_eV": [5.607, 5.627, 5.648], "charge_0": {"change_in_formation_energy_meV": [22, 0, -38], "mean_distance_from_Al_to_its_5_nearest_O_Å": [1.947, 1.947, 1.946], "mean_distance_from_F_to_its_1_nearest_Al_Å": [2.001, 1.99, 1.982]}, "charge_-1": {"change_in_formation_energy_meV": [-4, 0, -12], "mean_distance_from_Al_to_its_5_nearest_O_Å": [1.952, 1.952, 1.95], "mean_distance_from_F_to_its_1_nearest_Al_Å": [1.937, 1.929, 1.926]}, "charge_-2": {"change_in_formation_energy_meV": [-30, 0, 7], "mean_distance_from_Al_to_its_5_nearest_O_Å": [1.953, 1.953, 1.952], "mean_distance_from_F_to_its_1_nearest_Al_Å": [1.902, 1.9, 1.896]}, "(0/-1)_above_the_valence_band_eV": [5.402, 5.428, 5.453], "(-1/-2)_above_the_valence_band_eV": [5.44, 5.467, 5.486]}}, "run_times": ["HSE06 relaxation and search for lower states of the perfect supercell, in the DFT code (144 atoms): 38 s on one H100.", "HSE06 relaxation and search for lower states, in the DFT code, 3 runs (144 atoms): 1,088 to 2,069 s each on 16 vCPUs (AMD EPYC, Intel Xeon).", "HSE06 relaxations and searches for lower states under strain of the perfect supercell, in the DFT code, 2 runs (144 atoms): 71 to 140 s each on one H200.", "HSE06 relaxations and searches for lower states under strain of the perfect supercell, in the DFT code (144 atoms): 72 s on one H100.", "HSE06 relaxations and searches for lower states under strain, in the DFT code, 3 runs (144 atoms): 16,062 to 17,849 s each on 16 vCPUs (Intel Xeon).", "DD-r²SCAN relaxation and search for lower states of the perfect supercell, in the DFT code (144 atoms): 51 s on one H100.", "DD-r²SCAN relaxation and search for lower states, in the DFT code, 3 runs (144 atoms): 53 to 62 s each on one H100.", "r²SCAN relaxation and search for lower states of the perfect supercell, in the DFT code (144 atoms): 185 s on 8 vCPUs (AMD EPYC).", "r²SCAN relaxation and search for lower states, in the DFT code, 3 runs (144 atoms): 242 to 536 s each on 8 vCPUs (Intel Xeon)."]}